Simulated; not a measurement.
{"material": "P4/nmm Bi₂OS₂(001) on Pmc2₁ AlInN₂(100) [wurtzite (11-20)]", "family": "junctions of semiconductors and insulators", "design": {"substrate": "AlInN2", "film": "Bi2OS2", "fit": 1}, "method": "One abrupt interface between two stoichiometric slabs in vacuum, at 0 K, with the film strained to the substrate. Indices are on the axes of each space group's standard setting. Each crystal was relaxed beforehand in r²SCAN+rVV10 in VASP. The learned potential PET-MAD ranked its faces and endings, and with D3 chose the arrangement, and but for magnetic metals and some other magnets set the film's thinning and inner displacements and each slab's far face, which DFT holds as they are. r²SCAN+rVV10 in our DFT code (PAW, 480 eV, dipole correction) relaxed up to 6 Å on each side of the interface, and the same atoms of each slab alone, for up to three pairs of endings. The values are those of the pair with the highest work of separation less the cost of its two cuts, which is the potential's less what the bare slabs gain in DFT. Band edges are those of the unstrained bulk crystals in HSE06, plus any spin–orbit shift, lined up by the atoms' potentials in each slab's middle, and followed to the interface along any field there. The spin–orbit shifts of Bi₂OS₂ are HSE06's own, on that build. They're how far the whole zone's edges move, against the mean potential, when the coupling is turned on. The spin–orbit shifts of AlInN₂ are from r²SCAN in VASP.", "check_against_measurements": {"summary": "The valence offsets were compared with published measurements on 103 pairs, whatever face was measured, and the conduction offsets on 40, many of them derived from measured gaps. They were 0.91 and 0.93 eV off (root mean square). Half of the valence offsets were within 0.38 eV, but 19 missed by over 1 eV, and the worst by 3.9 eV. Sorted afterwards, those with a face that is said to be made neutral by a partly filled plane, or with a warning of a field, did no better than predicting no change, and those with a gap of over 6 eV were about 1.2 eV off. The work and the dipole are unchecked. About a fifth of the library was added after this comparison: most of its magnets, ordered alloys and semimetals, every crystal of over 24 atoms, and those with Pr, Nd or a noble gas.", "properties": {"valence offset": {"bar": "missed, with a mean error in a change of 0.92 eV, against a bar of 0.35 and 1.76 for predicting no change", "least_change_taken_as_resolved": "0.95 eV"}, "conduction offset": {"bar": "missed, with a mean error in a change of 0.70 eV, against a bar of 0.35 and 1.42 for predicting no change", "least_change_taken_as_resolved": "0.95 eV"}}}, "warnings": ["Under this face, AlInN₂'s ordered cell has planes with unlike shares of In and Al, where a random alloy's are alike. So its bare levels and the values belong to this ordering and ending, and needn't be the alloy's.", "AlInN₂ is a small ordered cell, which stands for a crystal whose mixed atoms are usually disordered. Its gap and band edges may differ from a random one's by a few tenths of an eV.", "Nothing tests how far the two crystals would react in time, or whether this interface could be grown. Other faces, endings or oxygen contents can give very different values."], "caution": "Some of these results are doubtful; see the notes after them.", "substrate": {"formula": "AlInN2", "space_group": "Pmc2_1", "lattice_lengths_A": [3.288, 5.762, 5.368], "face": "(100)", "cells_in_the_ending": 1, "outer_planes_before_relaxing": "Al₂N₂, In₂N₂ at 1.6 Å", "on_the_relaxed_bare_face": "each element's outermost atom lies at a depth of 0.0 Å for N, 0.3 Å for Al and 1.6 Å for In", "hse06_gap_eV": 2.51, "r2scan_rvv10_gap_without_spin_orbit_coupling_eV": 1.75, "spin_orbit_coupling_included": true, "bare_ionisation_energy_eV": 6.79, "bare_electron_affinity_eV": 4.28}, "film": {"formula": "Bi2OS2", "space_group": "P4/nmm", "lattice_lengths_A": [3.951, 3.951, 13.92], "face": "(001)", "cells_in_the_ending": 1, "outer_planes_before_relaxing": "S, Bi at 0.4 Å, S at 2.9 Å", "on_the_relaxed_bare_face": "each element's outermost atom lies at a depth of 0.0 Å for S, 0.4 Å for Bi and 5.6 Å for O", "note": "The lattice lengths are the unstrained crystal's, and the bare levels the strained film's.", "hse06_gap_eV": 0.66, "r2scan_rvv10_gap_without_spin_orbit_coupling_eV": 1.16, "spin_orbit_coupling_included": true, "bare_ionisation_energy_eV": 5.48, "bare_electron_affinity_eV": 4.82}, "fit": "2 cells of Bi₂OS₂(001) on 1 of AlInN₂(100), with [1-10] along [001], in 30.9 Å² and 88 atoms; the film is strained by +3.1% and −3.9% in the plane and +0.9% along its normal", "values": {"valence_offset_eV": 1.09, "conduction_offset_eV": -0.76, "work_of_separation_J_per_m2": 1.53, "shortest_distance_across_A": 2.3, "interface_dipole_eV": -0.22, "alignment": "straddling (type I), with the lower conduction edge in Bi₂OS₂ and the higher valence edge in Bi₂OS₂"}, "standard_errors": {}, "definitions": {"valence_offset_eV": "The film's valence edge less the substrate's.", "conduction_offset_eV": "The film's conduction edge less the substrate's.", "work_of_separation_J_per_m2": "The energy to part the interface into two relaxed slabs, with the film still strained.", "shortest_distance_across_A": "The shortest distance between an atom of the substrate and one of the film.", "interface_dipole_eV": "How far joining raises the film's levels against the substrate's, from where a common vacuum level puts them."}, "search": ["the learned potential PET-MAD, with D3's dispersion, relaxed 32 placings of 2 pairs of endings, and has a work of separation of 1.70 J/m² for this one", "AlInN₂ ends, before relaxing and in one cell of its face, in Al₂N₂, In₂N₂ at 1.6 Å", "Bi₂OS₂ ends, before relaxing and in one cell of its face, in S, Bi at 0.4 Å, S at 2.9 Å", "AlInN₂'s indices are on its ordered cell's axes, and its (100) is the (11-20) face of its parent wurtzite"], "other_endings": ["in the same DFT with AlInN₂ ending in In₂N₂, Al₂N₂ at 1.6 Å, which ranks 0.22 J/m² behind: valence offset +0.80 eV, conduction offset −1.05 eV, dipole +0.57 eV and work of separation 1.31 J/m², with a bare ionisation energy of 5.71 eV for AlInN₂ and S–In nearest across (its joined cell's furthest atom, of S, moved 0.22 Å)"], "bonding": "shortest distance across 2.30 Å (S–Al, the film's atom first); contacts within 1.17 times their covalent radii and 0.7 Å of both atoms' shortest: S–Al 6.5 per nm² at 2.30 Å, Bi–N 3.2 per nm² at 2.39 Å", "structure": {"cell_A": [[5.368, 0.0, 0.0], [0.0, 5.762, 0.0], [0.0, 0.0, 60.48]], "symbols": "In In N N Al Al N N In In N N Al Al N N In In N N Al Al N N In In N N Al Al N N In In N N Al Al N N In In N N Al Al N N S Bi S Bi O O Bi S Bi S S Bi S Bi O O Bi S Bi S S Bi S Bi O O Bi S Bi S S Bi S Bi O O Bi S Bi S", "substrate_atoms": 48, "positions_from_the_learned_potential_A": [[0.07, 4.85, 7.77], [2.76, 0.91, 7.77], [2.13, 4.69, 7.73], [4.81, 1.07, 7.73], [2.67, 3.81, 9.29], [5.36, 1.95, 9.29], [4.55, 3.65, 9.27], [1.87, 2.11, 9.28], [5.36, 4.75, 10.96], [2.67, 1.01, 10.95], [2.18, 4.67, 10.96], [4.86, 1.1, 10.96], [2.7, 3.81, 12.59], [0.01, 1.96, 12.59], [4.57, 3.65, 12.59], [1.89, 2.11, 12.59], [0.0, 4.75, 14.23], [2.69, 1.01, 14.23], [2.19, 4.67, 14.23], [4.87, 1.09, 14.23], [2.7, 3.81, 15.88], [0.01, 1.96, 15.88], [4.57, 3.65, 15.88], [1.89, 2.11, 15.88], [0.0, 4.75, 17.52], [2.69, 1.01, 17.52], [2.19, 4.67, 17.52], [4.87, 1.09, 17.52], [2.7, 3.81, 19.17], [0.01, 1.96, 19.17], [4.57, 3.65, 19.17], [1.89, 2.11, 19.17], [0.0, 4.75, 20.81], [2.69, 1.01, 20.81], [2.19, 4.67, 20.81], [4.87, 1.09, 20.81], [2.7, 3.79, 22.42], [0.02, 1.97, 22.42], [4.59, 3.68, 22.48], [1.9, 2.08, 22.49], [5.35, 4.78, 24.16], [2.67, 0.97, 24.16], [2.15, 4.66, 24.04], [4.84, 1.09, 24.03], [2.7, 3.72, 25.56], [5.36, 2.05, 25.54], [4.53, 3.67, 25.78], [1.83, 2.08, 25.8], [3.35, 3.08, 52.75], [0.66, 2.85, 52.31], [0.67, 2.84, 49.82], [3.36, 2.85, 48.45], [2.01, 4.29, 47.19], [2.01, 1.41, 47.19], [0.67, 2.85, 45.93], [3.35, 2.84, 44.56], [3.35, 2.83, 42.05], [0.67, 2.86, 41.64], [3.35, 2.85, 38.7], [0.66, 2.84, 38.29], [0.67, 2.84, 35.79], [3.36, 2.85, 34.41], [2.01, 4.29, 33.15], [2.01, 1.41, 33.15], [0.67, 2.85, 31.89], [3.36, 2.83, 30.38], [4.75, 4.28, 28.29], [2.06, 4.64, 27.54], [0.66, 0.19, 52.75], [3.34, 5.73, 52.31], [3.35, 5.72, 49.82], [0.67, 5.73, 48.45], [4.69, 1.4, 47.19], [4.69, 4.29, 47.19], [3.35, 5.73, 45.93], [0.67, 5.72, 44.56], [0.67, 5.71, 42.05], [3.35, 5.75, 41.64], [0.67, 5.74, 38.7], [3.35, 5.72, 38.29], [3.35, 5.72, 35.79], [0.67, 5.73, 34.41], [4.69, 1.4, 33.15], [4.69, 4.29, 33.15], [3.35, 5.73, 31.89], [0.63, 5.68, 30.4], [2.04, 1.48, 28.16], [4.65, 1.09, 27.49]], "relaxed_positions_A": [[0.07, 4.85, 7.77], [2.76, 0.91, 7.77], [2.13, 4.69, 7.73], [4.81, 1.07, 7.73], [2.67, 3.81, 9.29], [5.36, 1.95, 9.29], [4.55, 3.65, 9.27], [1.87, 2.11, 9.28], [5.36, 4.75, 10.96], [2.67, 1.01, 10.95], [2.18, 4.67, 10.96], [4.86, 1.1, 10.96], [2.7, 3.81, 12.59], [0.01, 1.96, 12.59], [4.57, 3.65, 12.59], [1.89, 2.11, 12.59], [0.0, 4.75, 14.23], [2.69, 1.01, 14.23], [2.19, 4.67, 14.23], [4.87, 1.09, 14.23], [2.7, 3.81, 15.88], [0.01, 1.96, 15.88], [4.57, 3.65, 15.88], [1.89, 2.11, 15.88], [0.0, 4.75, 17.52], [2.69, 1.01, 17.52], [2.19, 4.67, 17.52], [4.87, 1.09, 17.52], [2.7, 3.81, 19.17], [0.01, 1.96, 19.17], [4.57, 3.65, 19.17], [1.89, 2.11, 19.17], [0.0, 4.75, 20.81], [2.69, 1.01, 20.81], [2.19, 4.67, 20.81], [4.87, 1.09, 20.81], [2.7, 3.79, 22.43], [0.01, 1.97, 22.42], [4.58, 3.68, 22.47], [1.9, 2.09, 22.49], [5.35, 4.78, 24.17], [2.67, 0.98, 24.17], [2.15, 4.66, 24.05], [4.84, 1.1, 24.03], [2.7, 3.73, 25.57], [5.35, 2.06, 25.55], [4.52, 3.67, 25.77], [1.83, 2.09, 25.81], [3.3, 3.02, 52.85], [0.61, 2.8, 52.41], [0.61, 2.79, 49.91], [3.3, 2.8, 48.55], [1.95, 4.23, 47.28], [1.95, 1.35, 47.29], [0.61, 2.8, 46.03], [3.3, 2.79, 44.65], [3.3, 2.78, 42.14], [0.61, 2.81, 41.73], [3.3, 2.8, 38.8], [0.61, 2.79, 38.39], [0.61, 2.79, 35.88], [3.3, 2.8, 34.5], [1.95, 4.23, 33.24], [1.95, 1.35, 33.24], [0.61, 2.8, 31.98], [3.34, 2.82, 30.44], [4.75, 4.26, 28.42], [2.06, 4.61, 27.59], [0.61, 0.14, 52.85], [3.29, 5.68, 52.41], [3.3, 5.67, 49.91], [0.62, 5.68, 48.55], [4.64, 1.35, 47.28], [4.64, 4.24, 47.29], [3.3, 5.68, 46.03], [0.61, 5.67, 44.65], [0.61, 5.66, 42.14], [3.3, 5.69, 41.73], [0.61, 5.68, 38.8], [3.3, 5.67, 38.39], [3.3, 5.67, 35.88], [0.62, 5.68, 34.5], [4.64, 1.35, 33.24], [4.64, 4.24, 33.24], [3.3, 5.68, 31.98], [0.54, 5.62, 30.48], [2.05, 1.51, 28.13], [4.64, 1.1, 27.51]], "largest_force_eV_per_A": 0.049}, "notes_on_the_results": {"warnings": ["The joined cell has rearranged, moving an atom of S in Bi₂OS₂ by 2.3 Å, and another search could end elsewhere.", "The comparison with measurements had no search of the whole zone, and took every spin–orbit shift from r²SCAN, so it doesn't test how the edges of Bi₂OS₂ are found here."]}, "run_times": ["structure search with the learned potential PET-MAD and D3 (88 atoms): 297 s on 16 vCPUs (AMD EPYC).", "r²SCAN+rVV10 potentials and edges of a bulk crystal in our DFT code, 2 runs (8 to 10 atoms): 5 s each on 16 vCPUs (AMD EPYC).", "HSE06 band edges of a bulk crystal in our DFT code, 2 runs (8 to 10 atoms): 9 s each on 16 vCPUs (AMD EPYC).", "r²SCAN+rVV10 relaxation of a slab in our DFT code, 5 runs (40 to 88 atoms): 28 to 410 s each on 16 vCPUs (AMD EPYC, Intel Xeon).", "r²SCAN+rVV10 single point of a slab in our DFT code, 5 runs (40 to 88 atoms): 13 to 187 s each on 16 vCPUs (AMD EPYC).", "HSE06 band edges of AlInN₂, at listed points and over the zone, in our DFT code (8 atoms): 13 s on 16 vCPUs (Intel Xeon).", "HSE06 band edges of Bi₂OS₂, at listed points and over the zone, in our DFT code (10 atoms): 23 s on 16 vCPUs (Intel Xeon).", "HSE06 band edges of Bi₂OS₂ over the zone, without and with spin–orbit coupling, each started from r²SCAN, in our DFT code (10 atoms): 63 s on 16 vCPUs (Intel Xeon)."]}